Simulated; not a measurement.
{"film": "amorphous InGaZnO₄", "defect": "two H in an oxygen vacancy", "series": "Pairs of H in oxygen vacancies in amorphous InGaZnO₄, from site to site", "method": "Plane-wave PAW DFT in our DFT code, at the one k-point (¼, ¼, ¼) and at the film's own fixed lattice. r²SCAN found the structures, with the middle of a smooth cutoff at 330 eV in the searches and then at 540 eV. HSE06, DD-PBE0 and HISS are single points at those structures, at 510 eV. DD-PBE0 has 1/ε∞ = 0.276 of exact exchange, by the film's calculated ε∞, and HISS is a double range-separated hybrid. An even number of electrons was relaxed without spin, and then tested for a lower magnetic state in r²SCAN, but in the hybrids only at saddles with a narrow gap. \"HSE06, relaxed\" is no single point, but has each structure converged again in HSE06. At each charge DFT relaxed starting structures about the site, and for a full shell that stayed there a learned potential proposed more. The lowest form at the site was taken, which needn't be the lowest in the cell. Where hops were searched, it then settled, step by step, into any lower minimum that it reaches with its electrons kept, either over less than 0.2 eV or, if that minimum is no hop away, by a way no higher than its lowest hop. Values are for the settled form unless they say otherwise. At charge 0 only forms with both H on metals were searched, and others may lie lower. At +2, which was searched less widely, the pair is H₂, or one H on metal with a hydroxyl near it. A hop moves an O or H by over 1.5 Å to another site, or changes what an H is bonded to. It keeps any trapped electrons at every minimum and saddle on its way, and in r²SCAN has a barrier back of at least 0.15 eV. Its barrier is r²SCAN's highest saddle over the start, with no zero-point energy or correction for images. Where it has several, those within 0.1 eV of that one were tested too, and some lower ones, as where its prefactor is large. Its rate adds the waiting time over any of them that lengthens the wait by a quarter or more in some method. An untested one may still be the slowest. A rate is along that one way, and counts no time in any minimum but the start. A hop's end may fall further. A single hop may be undone, so these aren't the activation energies of diffusion. Climbing-image nudged elastic bands (NEBs) ran towards the likeliest neighbouring minima. A saddle was sought at each hump, and any that converged was relaxed down both sides, until saddles, or NEBs with no hump, joined the two ends, or a few rounds had run. The lowest hops found are given, with each sort of end in turn. Rates are from harmonic transition-state theory with quantum modes and no thermal expansion, times Skodje and Truhlar's tunnelling factor for a parabolic barrier. A prefactor is one saddle's rate divided by exp(−barrier/kT), so it includes the zero-point energy, which the barrier leaves out. Every method's rate has r²SCAN's prefactor, in which any other mode within 15 cm⁻¹ of zero counts as 15. The modes are the whole cell's, at the lower cutoff. Structures and charges are r²SCAN's. In, Ga and Zn count as bonded to O within 2.65, 2.35 and 2.5 Å, and to H within 2.45, 2.2 and 2.25. A bond to O is broken or made if it passes that by 0.15 Å on both sides. Coordinates are in Å from the O, the vacant site, the H or the middle of two H.", "film's_making": "The film is modelled by 8 cubic, periodic and stoichiometric cells of 168 atoms, with no surface and no hydrogen of their own. A learned potential cooled each from a melt, at 10 K/ps from 1,900 to 700 K, at no pressure. r²SCAN relaxed the cells to zero pressure, though a cube keeps a shear stress of about 1 GPa, and aged them: it put a vacancy (neutral, and +2) or a proton at each O, or a hydride beside each metal atom, relaxed, undid that and relaxed again, and kept any form that was over 0.04 eV lower with no O–O or metal–metal bond. A wider search can still find lower ones. A sputtered or ALD film isn't made so, and its structure may differ.", "known_errors": "At 34 sites r²SCAN's search was repeated with twice the effort and another seed. Of their 50 lowest barriers, 37 stayed within 0.05 eV. The rest moved by a median of 24%, and three several-fold, mostly as the defect began in another form. At the full cutoff and with opposite finite differences, 12 hops' r²SCAN prefactors moved by 0.08 of a decade (root mean square; 20%), but the harmonic approximation itself wasn't tested. Converged again in cells eight times as large, in r²SCAN at the lower cutoff, 61 barriers moved by 0.10 eV (root mean square; 12% of their mean), and most where the defect rearranges the film widely. Nine more had saddles whose filled level lay over r²SCAN's conduction edge or within 0.3 eV of it, and at least four of those ionised. Even with their electrons kept at the defect, the nine fell by 25% on average (17% in HSE06 at those structures), and two by over 75%. At the same structures, 31 r²SCAN barriers differed in VASP by 0.05 eV (root mean square; 6%). Against the RPA at the same structures, 36 barriers of defects with H were on average 12% lower in r²SCAN, and 7 to 8% in HSE06 and DD-PBE0, while HISS's scattered by 12%. For 24 of bare vacancies, the root mean square difference was 5% in HSE06 and DD-PBE0, 10% in r²SCAN and 14% in HISS.", "lab_check": "We found no measured barrier or rate that is known to be this defect's, so these values are unchecked. Models of films' anneals and transistors' drift that were built on like calculations have missed their tests against measurements.", "cell": {"atoms": "In24 Ga24 Zn24 O96", "side_Å": 12.92, "film's_density_g/cm³": 5.84}, "site": "cell 3, site 151 (In3Zn), an O that was chosen at random, apart from its cell's others", "charges": [{"charge": "0", "start": {"vacant_O_site_in_the_perfect_film": {"its_metals_(and_how_many_O_each_has)": "Zn at 1.97 Å (4 O), In at 2.06 Å (5 O), In at 2.20 Å (5 O), In at 2.21 Å (6 O)", "Bader_charge_e": -1.3, "electron's_potential_energy_over_the_mean_at_O_eV": -0.24}, "hydrogen_is": "two H on metals", "hydrogen": [{"nearest_O_Å": 2.502, "its_metals": "Zn at 1.72 Å (3 O), In at 1.91 Å (4 O)", "other_H_Å": 2.456, "Bader_charge_e": -0.44}, {"nearest_O_Å": 2.595, "its_metals": "In at 1.90 Å (5 O), Zn at 1.96 Å (3 O), In at 1.98 Å (4 O)", "other_H_Å": 2.456, "Bader_charge_e": -0.51}]}, "search": "61 relaxations at neighbouring places, 31 NEBs and 36 saddles", "ionising": "It can give electrons to the conduction band, as it becomes one H on metal and a hydroxyl. In r²SCAN the lowest such way found has its top 1.20 eV over the start. That is only an upper bound, and has no rate, since the band lies well over its true edge at this k-point.", "hops": [{"hop": "H moves among the metals", "saddles_on_the_way": 4, "H_moves_Å": [2.6, 0.47], "film's_change": {"furthest_move": "O by 0.90 Å", "move_over_0.5_Å": "4 O, 2 In, 1 Ga and 1 Zn", "bonds_broken": "4 In–O and 1 Zn–O", "bonds_made": "2 In–O, 1 Ga–O and 2 Zn–O"}, "saddle": {"its_unstable_mode_moves_most": "H", "hydrogen": [{"nearest_O_Å": 2.454, "its_metals": "Zn at 1.65 Å (3 O)", "other_H_Å": 2.789, "Bader_charge_e": -0.45}, {"nearest_O_Å": 2.566, "its_metals": "In at 1.85 Å (4 O), Zn at 1.86 Å (3 O), In at 2.26 Å (5 O)", "other_H_Å": 2.789, "Bader_charge_e": -0.48}], "atoms_within_3.5_Å_of_the_moving_H_xyz": "H 0.00 0.00 0.00; Zn 1.37 -0.54 0.73; Zn -1.02 -2.17 -0.26; O 1.21 1.60 1.42; O 0.76 -2.36 0.22; Zn -0.37 2.46 0.54; O -2.46 -0.97 -0.68; In 1.91 0.53 -1.95; H 2.75 -0.13 -0.44; O -2.02 2.13 -0.42; O -0.01 0.41 -2.96; O 0.84 2.40 -1.61; In -2.19 0.69 -1.99; Zn 0.08 1.19 2.97", "imaginary_wavenumber_cm⁻¹": 211}, "end": {"hydrogen_is": "two H on metals", "hydrogen": [{"nearest_O_Å": 2.524, "its_metals": "Zn at 1.65 Å (3 O), Zn at 1.84 Å (4 O), Zn at 2.22 Å (5 O)", "other_H_Å": 3.49, "Bader_charge_e": -0.45}, {"nearest_O_Å": 2.602, "its_metals": "In at 1.81 Å (4 O), Zn at 1.92 Å (3 O), In at 2.38 Å (5 O)", "other_H_Å": 3.49, "Bader_charge_e": -0.46}]}, "end_over_the_start_eV": {"r²SCAN": -0.28, "HSE06": -0.22, "DD-PBE0": -0.22, "HISS": -0.21, "HSE06, relaxed": -0.21}, "barrier_eV": {"r²SCAN": 0.35, "HSE06": 0.44, "DD-PBE0": 0.44, "HISS": 0.48, "HSE06, relaxed": 0.45}, "barrier's_range_across_methods": {"eV": 0.13, "percent_of_their_mean": 30}, "zero-point_change_eV": -0.06, "other_saddles_that_slow_it": [{"over_r²SCAN's_highest_eV": {"r²SCAN": -0.01, "HSE06": -0.07, "DD-PBE0": -0.06, "HISS": -0.05}, "imaginary_wavenumber_cm⁻¹": 53, "zero-point_change_eV": -0.05, "prefactor_THz": {"100 °C": 40.0, "250 °C": 34.0, "400 °C": 32.0}}, {"over_r²SCAN's_highest_eV": {"r²SCAN": -0.11, "HSE06": -0.16, "DD-PBE0": -0.16, "HISS": -0.18}, "imaginary_wavenumber_cm⁻¹": 56, "zero-point_change_eV": -0.04, "prefactor_THz": {"100 °C": 14.0, "250 °C": 12.0, "400 °C": 11.0}}], "rates": {"100 °C": {"prefactor_THz": 35.0, "log10_of_the_rate_per_second": {"r²SCAN": 8.6, "HSE06": 7.6, "DD-PBE0": 7.5, "HISS": 7.0, "HSE06, relaxed": 7.4}, "range_in_decades": 1.6, "H's_rate_over_D's": 1.3}, "250 °C": {"prefactor_THz": 27.0, "log10_of_the_rate_per_second": {"r²SCAN": 9.8, "HSE06": 9.1, "DD-PBE0": 9.0, "HISS": 8.7, "HSE06, relaxed": 9.0}, "range_in_decades": 1.1, "H's_rate_over_D's": 1.2}, "400 °C": {"prefactor_THz": 24.0, "log10_of_the_rate_per_second": {"r²SCAN": 10.5, "HSE06": 10.0, "DD-PBE0": 9.9, "HISS": 9.7, "HSE06, relaxed": 9.9}, "range_in_decades": 0.8, "H's_rate_over_D's": 1.2}}, "notes": ["Its rates, and H's over D's (in r²SCAN), count the other saddles given too, while the barrier and the prefactor beside them are those of r²SCAN's highest alone. A height over it is from single points at both saddles, as the search left them, with spin tested only at a narrow gap. Relaxed HSE06 takes HSE06's."]}, {"hop": "from two H on metals to one H on metal and a hydroxyl", "saddles_on_the_way": 4, "H_moves_Å": [1.91, 1.59], "film's_change": {"furthest_move": "O by 1.30 Å", "move_over_0.5_Å": "7 O, 2 In, 2 Ga and 2 Zn", "bonds_broken": "4 In–O and 3 Zn–O", "bonds_made": "2 In–O, 1 Ga–O and 2 Zn–O"}, "saddle": {"its_unstable_mode_moves_most": "H", "hydrogen": [{"nearest_O_Å": 1.376, "next_O_Å": 2.64, "between_those_O_Å": 3.15, "nearest_O's_metals": "Ga at 1.88 Å (4 O), Zn at 1.99 Å (4 O), Zn at 2.01 Å (4 O)", "its_metals": "Zn at 1.76 Å (2 O), In at 2.13 Å (4 O)", "other_H_Å": 2.718, "Bader_charge_e": 0.01}, {"nearest_O_Å": 2.43, "its_metals": "Zn at 1.81 Å (2 O), In at 1.87 Å (4 O), In at 2.15 Å (5 O), In at 2.41 Å (4 O)", "other_H_Å": 2.718, "Bader_charge_e": -0.5}], "atoms_within_3.5_Å_of_the_moving_H_xyz": "H 0.00 0.00 0.00; O -0.23 0.83 1.07; Zn 0.50 -1.68 0.21; In 0.48 -0.27 -2.06; O -0.58 1.69 -1.94; Ga 1.24 1.97 1.31; Zn -1.82 1.91 0.47; H 2.00 -1.66 -0.81; Zn -1.22 0.30 2.72; O 1.72 -1.77 1.77; O 2.85 1.15 1.03; O -0.57 -3.21 -0.01; O 1.26 3.16 -0.04", "imaginary_wavenumber_cm⁻¹": 1094}, "end": {"hydrogen_is": "one H on metal and a hydroxyl", "hydrogen": [{"nearest_O_Å": 0.995, "next_O_Å": 2.73, "between_those_O_Å": 3.12, "nearest_O's_metals": "Ga at 1.92 Å (4 O), Zn at 2.08 Å (4 O), Zn at 2.08 Å (4 O)", "other_H_Å": 3.607, "Bader_charge_e": 0.52}, {"nearest_O_Å": 2.41, "its_metals": "In at 1.78 Å (3 O), Zn at 1.90 Å (2 O), In at 2.34 Å (5 O)", "other_H_Å": 3.607, "Bader_charge_e": -0.44}], "trapped_electrons": {"of_the_highest_filled_level": "In with 4 O has 16% (and gains 0.64 e), Zn with 2 O has 14% (and gains 0.55 e)", "closest_of_those_metals": "In–Zn at 2.58 Å, against 3.28 in the perfect film"}}, "end_over_the_start_eV": {"r²SCAN": 0.42, "HSE06": 0.29, "DD-PBE0": 0.27, "HISS": 0.18, "HSE06, relaxed": 0.3}, "barrier_eV": {"r²SCAN": 0.89, "HSE06": 0.96, "DD-PBE0": 0.99, "HISS": 1.09, "HSE06, relaxed": 0.97}, "barrier's_range_across_methods": {"eV": 0.2, "percent_of_their_mean": 20}, "zero-point_change_eV": -0.06, "rates": {"100 °C": {"prefactor_THz": 38.0, "log10_of_the_rate_per_second": {"r²SCAN": 1.5, "HSE06": 0.6, "DD-PBE0": 0.2, "HISS": -1.2, "HSE06, relaxed": 0.5}, "range_in_decades": 2.7, "H's_rate_over_D's": 2.8}, "250 °C": {"prefactor_THz": 17.0, "log10_of_the_rate_per_second": {"r²SCAN": 4.6, "HSE06": 4.0, "DD-PBE0": 3.7, "HISS": 2.7, "HSE06, relaxed": 3.9}, "range_in_decades": 1.9, "H's_rate_over_D's": 1.9}, "400 °C": {"prefactor_THz": 13.0, "log10_of_the_rate_per_second": {"r²SCAN": 6.4, "HSE06": 5.9, "DD-PBE0": 5.7, "HISS": 4.9, "HSE06, relaxed": 5.8}, "range_in_decades": 1.5, "H's_rate_over_D's": 1.7}}}, {"hop": "from two H on metals to H₂", "saddles_on_the_way": 4, "H_moves_Å": [4.1, 2.44], "film's_change": {"furthest_move": "In by 1.69 Å", "move_over_0.5_Å": "2 In, 9 O and 2 Ga", "bonds_broken": "4 In–O and 3 Zn–O", "bonds_made": "4 In–O, 1 Ga–O and 1 Zn–O"}, "saddle": {"its_unstable_mode_moves_most": "H", "hydrogen": [{"nearest_O_Å": 2.681, "its_metals": "Zn at 1.88 Å (3 O), In at 2.00 Å (4 O), In at 2.44 Å (3 O)", "other_H_Å": 1.046, "Bader_charge_e": -0.13}, {"nearest_O_Å": 2.343, "its_metals": "In at 1.83 Å (3 O), In at 2.39 Å (5 O)", "other_H_Å": 1.046, "Bader_charge_e": -0.28}], "atoms_within_3.5_Å_of_the_moving_H_xyz": "H 0.00 0.00 0.00; H 0.80 -0.67 -0.04; Zn -1.26 0.19 1.38; In -1.07 1.22 -1.17; In 0.96 -1.51 -1.66; In 1.90 0.54 1.70; O -0.27 -0.21 -2.66; O 0.11 -0.20 2.77; O -2.14 -1.52 0.96; O 2.64 1.34 -0.15; O 0.49 2.42 -1.92; O 2.33 -1.46 1.55; O -0.23 -3.07 -1.05; Ga -1.24 -3.07 0.56; O -1.79 2.08 2.02", "imaginary_wavenumber_cm⁻¹": 542}, "end": {"hydrogen_is": "H₂", "hydrogen": [{"nearest_O_Å": 2.192, "its_metals": "In at 2.31 Å (5 O)", "other_H_Å": 0.751, "Bader_charge_e": -0.02}, {"nearest_O_Å": 2.254, "its_metals": "In at 2.42 Å (5 O)", "other_H_Å": 0.751, "Bader_charge_e": 0.0}], "trapped_electrons": {"of_the_highest_filled_level": "In with 4 O has 23% (and gains 0.69 e), Zn with 3 O has 18% (and gains 0.43 e)", "closest_of_those_metals": "In–Zn at 2.56 Å, against 3.28 in the perfect film"}}, "end_over_the_start_eV": {"r²SCAN": -0.08, "HSE06": -0.08, "DD-PBE0": -0.08, "HISS": -0.06, "HSE06, relaxed": -0.07}, "barrier_eV": {"r²SCAN": 1.23, "HSE06": 1.3, "DD-PBE0": 1.32, "HISS": 1.38, "HSE06, relaxed": 1.31}, "barrier's_range_across_methods": {"eV": 0.14, "percent_of_their_mean": 11}, "zero-point_change_eV": -0.04, "rates": {"100 °C": {"prefactor_THz": 4.4, "log10_of_the_rate_per_second": {"r²SCAN": -4.0, "HSE06": -4.9, "DD-PBE0": -5.3, "HISS": -6.0, "HSE06, relaxed": -5.0}, "range_in_decades": 1.9, "H's_rate_over_D's": 1.7}, "250 °C": {"prefactor_THz": 3.1, "log10_of_the_rate_per_second": {"r²SCAN": 0.6, "HSE06": 0.0, "DD-PBE0": -0.3, "HISS": -0.8, "HSE06, relaxed": -0.1}, "range_in_decades": 1.4, "H's_rate_over_D's": 1.5}, "400 °C": {"prefactor_THz": 2.7, "log10_of_the_rate_per_second": {"r²SCAN": 3.2, "HSE06": 2.7, "DD-PBE0": 2.5, "HISS": 2.1, "HSE06, relaxed": 2.6}, "range_in_decades": 1.1, "H's_rate_over_D's": 1.4}}}]}], "note_on_the_runs": "A run of rough relaxations has up to four, with the time of all and the steps of the longest.", "run_times": ["rough r²SCAN relaxations of a search, in our DFT code, 16 runs (169 atoms): 291 to 566 s each on 8 vCPUs (AMD EPYC).", "rough r²SCAN bands, with their saddles and descents, in our DFT code, 31 runs (169 atoms): 153 to 1,973 s each on 8 vCPUs (AMD EPYC).", "r²SCAN saddle search and single point, in our DFT code, 4 runs (169 atoms): 281 to 335 s each on 8 vCPUs (AMD EPYC).", "single points in HSE06, DD-PBE0, HISS, with the search for lower states, in our DFT code, 6 runs (169 atoms): 37 to 49 s each on one H200.", "HSE06 saddle search and single point, in our DFT code, 3 runs (169 atoms): 26 to 29 s each on one H200.", "r²SCAN relaxation and single point, in our DFT code, 3 runs (169 atoms): 203 to 240 s each on 8 vCPUs (AMD EPYC).", "HSE06 relaxation and single point, in our DFT code, 3 runs (169 atoms): 23 to 31 s each on one H200.", "the whole cell's rough r²SCAN force constants, by finite differences, in our DFT code, 4 runs (169 atoms): 194 to 205 s each on one H200.", "the whole cell's rough r²SCAN force constants, by finite differences, in our DFT code, 2 runs (169 atoms): 183 to 201 s each on one H100.", "single points in r²SCAN, HSE06, DD-PBE0, HISS, with the search for lower states, in our DFT code, 3 runs (169 atoms): 41 to 58 s each on one H100."]}